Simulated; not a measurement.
{"material": "C2/m Hf₂Te(001) on P4₂/ncm AuI(001)", "family": "metals on semiconductors and insulators", "design": {"substrate": "AuI", "film": "Hf2Te", "fit": 1}, "method": "One abrupt interface between two stoichiometric slabs in vacuum, at 0 K, with the film strained to the substrate. Indices are on the axes of each space group's standard setting. Each crystal was relaxed beforehand in r²SCAN+rVV10 in VASP. The learned potential PET-MAD ranked its faces and endings, and with D3 chose the arrangement, and but for magnetic metals and some other magnets set the film's thinning and inner displacements and each slab's far face, which DFT holds as they are. r²SCAN+rVV10 in our DFT code (PAW, 480 eV, dipole correction) relaxed up to 6 Å on each side of the interface, and the same atoms of each slab alone, for up to three pairs of endings. The values are those of the pair with the highest work of separation less the cost of its two cuts, which is the potential's less what the bare slabs gain in DFT. Band edges are those of the unstrained bulk crystals in HSE06, plus any spin–orbit shift from r²SCAN in VASP, lined up by the atoms' potentials in each slab's middle, and followed to the interface along any field there.", "check_against_measurements": {"summary": "The barriers were compared with published measurements on 249 pairs, whatever face was measured and with a pair's two barriers related by its measured gap, and were 0.45 eV off for electrons and 0.53 for holes (root mean square), with the largest misses on wide gaps. Their differences between two substrates under one metal beat predicting none, though for electrons only narrowly without the gaps of over 5 eV, but those between two metals on one substrate didn't: they were 0.44 eV off against 0.38, though 70% of those measured at 0.2 eV or more had the right sign. The works were compared with those of 62 pairs, mostly from liquid drops on ceramics or glass and then raised by 28% (the median by which the solid metals' calculated surface energies exceed their liquids' measured surface tensions), and were 0.76 J/m² too high on average, most of all on nitrides, SiC and diamond, and their differences were worse than predicting none (1.04 against 0.54 J/m²). The dipole is unchecked. Where two metals' barriers were calculated to differ by 0.65 eV or more, the measured difference was typically a third of that, so a ranking of metals is the calculation's, and may not hold in real contacts. The 25 electron barriers that were calculated at 0.6 eV or less, with 1.5 eV or more for holes, were 0.5 eV too low on average. About a fifth of the library was added after this comparison: most of its magnets, ordered alloys and semimetals, every crystal of over 24 atoms, and those with Pr, Nd or a noble gas. Eleven electron barriers with those metals, seven of them Cr's, were then 0.77 eV off, or 0.43 without Cr on BN, which was 2.2 eV too low. Three more were stopped unfinished.", "properties": {"electron barrier": {"bar": "missed, with an error in a change of substrate of 0.63 eV, against a bar of 0.40 and 1.31 for predicting no change", "least_change_taken_as_resolved": "0.65 eV"}, "hole barrier": {"bar": "missed, with an error in a change of substrate of 0.80 eV, against a bar of 0.40 and 1.71 for predicting no change", "least_change_taken_as_resolved": "0.8 eV"}}, "failed": {"a barrier's change between two metals on one substrate": "an error of 0.44 eV, against a bar of 0.40 and 0.38 for predicting no change", "work of separation": "an error in a change of 1.04 J/m², against a bar of 0.45 and 0.54 for predicting no change"}}, "known_limit": "Against measurements of liquid metals on crystals with a gap, this method's works of separation did worse than predicting no change. They are those of ideal, clean faces, and can be many times the measured ones, above all on diamond, SiC and nitrides.", "warnings": ["Nothing tests how far the two crystals would react in time, or whether this interface could be grown. Other faces, endings or oxygen contents can give very different values."], "caution": "Some of these results are doubtful; see the notes after them.", "substrate": {"formula": "AuI", "space_group": "P4_2/ncm", "lattice_lengths_A": [4.278, 4.278, 13.999], "face": "(001)", "cells_in_the_ending": 1, "outer_planes_before_relaxing": "I, Au₂ at 2.1 Å", "on_the_relaxed_bare_face": "each element's outermost atom lies at a depth of 0.0 Å for I and 2.2 Å for Au", "hse06_gap_eV": 2.1, "r2scan_rvv10_gap_without_spin_orbit_coupling_eV": 1.67, "spin_orbit_coupling_included": true, "bare_ionisation_energy_eV": 5.13, "bare_electron_affinity_eV": 3.03}, "film": {"formula": "Hf2Te", "space_group": "C2/m", "lattice_lengths_A": [15.157, 3.735, 10.036], "face": "(001)", "cells_in_the_ending": 1, "outer_planes_before_relaxing": "HfTe, Te at 0.7 Å, Hf at 2.2 Å, Hf at 2.6 Å", "on_the_relaxed_bare_face": "each element's outermost atom lies at a depth of 0.0 Å for Te and 0.4 Å for Hf", "note": "The lattice lengths are the unstrained crystal's, and the bare levels the strained film's.", "bare_work_function_eV": 3.52}, "fit": "5 cells of Hf₂Te(001) on 8 of AuI(001), with [1-30] along [120], in 146.4 Å² and 216 atoms; the film is strained by +2.5% and +1.0% in the plane and −1.3% along its normal", "values": {"electron_barrier_eV": 1.48, "hole_barrier_eV": 0.62, "work_of_separation_J_per_m2": 0.48, "shortest_distance_across_A": 2.8, "interface_dipole_eV": -1.0}, "standard_errors": {}, "definitions": {"electron_barrier_eV": "The substrate's conduction edge less the Fermi level.", "hole_barrier_eV": "The Fermi level less the substrate's valence edge.", "work_of_separation_J_per_m2": "The energy to part the interface into two relaxed slabs, with the film still strained.", "shortest_distance_across_A": "The shortest distance between an atom of the substrate and one of the film.", "interface_dipole_eV": "How far joining raises the film's levels against the substrate's, from where a common vacuum level puts them."}, "search": ["the learned potential PET-MAD, with D3's dispersion, relaxed 32 placings, and has a work of separation of 0.47 J/m² for this one", "AuI ends, before relaxing and in one cell of its face, in I, Au₂ at 2.1 Å", "Hf₂Te ends, before relaxing and in one cell of its face, in HfTe, Te at 0.7 Å, Hf at 2.2 Å, Hf at 2.6 Å"], "other_endings": [], "bonding": "shortest distance across 2.80 Å (Hf–I, the film's atom first); contacts within 1.17 times their covalent radii and 0.7 Å of both atoms' shortest: Hf–I 2.7 per nm² at 2.80–3.15 Å", "structure": {"cell_A": [[4.278, 8.555, 0.0], [-12.833, 8.555, 0.0], [0.0, 0.0, 51.84]], "symbols": "I Au Au I I Au Au I I Au Au I I Au Au I I Au Au I I Au Au I I Au Au I I Au Au I I Au Au I I Au Au I I Au Au I I Au Au I I Au Au I I Au Au I I Au Au I I Au Au I I Au Au I I Au Au I I Au Au I I Au Au I I Au Au I I Au Au I I Au Au I I Au Au I Hf Te Te Hf Hf Hf Hf Hf Hf Te Te Hf Hf Te Te Hf Hf Hf Hf Hf Hf Te Te Hf Hf Te Te Hf Hf Hf Hf Hf Hf Te Te Hf Hf Te Te Hf Hf Hf Hf Hf Hf Te Te Hf Hf Te Te Hf Hf Hf Hf Hf Hf Te Te Hf Hf Te Te Hf Hf Hf Hf Hf Hf Te Te Hf Hf Te Te Hf Hf Hf Hf Hf Hf Te Te Hf Hf Te Te Hf Hf Hf Hf Hf Hf Te Te Hf Hf Te Te Hf Hf Hf Hf Hf Hf Te Te Hf Hf Te Te Hf Hf Hf Hf Hf Hf Te Te Hf", "substrate_atoms": 96, "positions_from_the_learned_potential_A": [[-8.56, 10.7, 6.59], [-7.49, 9.63, 8.76], [-5.34, 11.77, 8.76], [-6.42, 8.56, 10.92], [-8.56, 10.69, 13.63], [-5.35, 9.62, 15.77], [-7.49, 11.76, 15.77], [-6.42, 8.56, 17.92], [-8.42, 10.5, 20.73], [-7.4, 9.41, 22.93], [-5.32, 11.53, 22.92], [-6.08, 8.39, 25.12], [-8.56, 14.98, 6.59], [-7.49, 13.9, 8.76], [-9.62, 7.49, 8.76], [-6.42, 12.83, 10.92], [-8.56, 14.97, 13.63], [-5.35, 13.9, 15.77], [-7.49, 16.04, 15.77], [-6.42, 12.83, 17.92], [-8.64, 14.91, 21.13], [-7.36, 13.52, 22.94], [-9.6, 7.25, 22.82], [-6.3, 12.55, 25.29], [-4.28, 6.42, 6.59], [-3.21, 5.35, 8.76], [-1.07, 7.49, 8.76], [-2.14, 4.28, 10.92], [-4.28, 6.42, 13.63], [-1.07, 5.35, 15.77], [-3.21, 7.49, 15.77], [-2.14, 4.28, 17.92], [-4.3, 6.42, 20.57], [-3.38, 5.43, 22.88], [-0.46, 8.08, 22.7], [-2.51, 5.15, 25.4], [-4.28, 10.7, 6.59], [-3.21, 9.63, 8.76], [-1.07, 11.77, 8.76], [-2.14, 8.56, 10.92], [-4.28, 10.69, 13.63], [-1.07, 9.62, 15.77], [-3.21, 11.76, 15.77], [-2.14, 8.56, 17.92], [-4.23, 10.63, 20.67], [-3.03, 9.58, 22.78], [-1.09, 11.85, 22.66], [-1.68, 8.84, 24.95], [-8.56, 6.42, 6.59], [-7.49, 5.35, 8.76], [-5.34, 7.49, 8.76], [-6.42, 4.28, 10.92], [-8.56, 6.42, 13.63], [-5.35, 5.35, 15.77], [-7.49, 7.49, 15.77], [-6.42, 4.28, 17.92], [-8.62, 6.37, 20.52], [-7.54, 5.27, 22.66], [-5.22, 7.53, 22.76], [-2.26, 12.78, 24.85], [0.0, 2.14, 6.59], [-11.77, 9.63, 8.76], [-9.62, 11.77, 8.76], [-10.69, 8.56, 10.92], [-0.0, 2.14, 13.63], [-9.62, 9.62, 15.77], [1.07, 3.21, 15.77], [-10.69, 8.56, 17.92], [0.19, 2.03, 20.79], [-11.58, 9.4, 22.86], [-9.55, 11.56, 22.86], [-10.66, 8.19, 25.06], [0.0, 6.42, 6.59], [1.07, 5.35, 8.76], [3.21, 7.49, 8.76], [2.14, 4.28, 10.92], [0.0, 6.42, 13.63], [-9.62, 13.9, 15.77], [1.07, 7.49, 15.77], [2.14, 4.28, 17.92], [-0.26, 6.58, 20.42], [0.76, 5.48, 22.58], [2.39, 7.83, 22.48], [1.83, 4.3, 24.64], [0.0, 10.7, 6.59], [1.07, 9.63, 8.76], [-1.07, 3.21, 8.76], [2.14, 8.56, 10.92], [0.0, 10.69, 13.63], [-1.07, 1.07, 15.77], [-3.21, 3.21, 15.77], [2.14, 8.56, 17.92], [0.07, 10.78, 20.54], [1.3, 10.29, 22.95], [-1.4, 3.82, 22.06], [-1.46, 1.35, 25.19], [-3.6, 2.95, 44.86], [-2.58, 5.6, 45.25], [-2.11, 12.24, 44.61], [-1.04, 4.25, 43.06], [-4.13, 4.83, 42.63], [-1.19, 10.56, 42.31], [-1.77, 6.05, 40.72], [-3.1, 3.22, 40.39], [-1.94, 12.3, 39.98], [-0.87, 4.32, 38.48], [-0.43, 10.96, 37.88], [-3.62, 5.09, 37.87], [-3.64, 2.9, 35.26], [-2.55, 5.59, 35.25], [-2.11, 12.22, 34.65], [-1.05, 4.25, 33.15], [-4.16, 4.78, 32.74], [-1.21, 10.5, 32.41], [-1.8, 5.98, 30.81], [-3.1, 3.17, 30.48], [-1.9, 12.3, 30.09], [-0.86, 4.26, 28.57], [-0.37, 10.96, 27.93], [-3.61, 5.07, 28.04], [2.39, 8.08, 44.86], [-0.87, 2.18, 45.25], [-0.4, 8.82, 44.61], [-12.16, 9.38, 43.06], [1.86, 9.96, 42.63], [0.52, 7.14, 42.31], [-0.06, 2.63, 40.72], [2.89, 8.35, 40.39], [-0.22, 8.87, 39.98], [-11.99, 9.46, 38.48], [1.28, 7.54, 37.88], [-1.91, 1.67, 37.87], [2.35, 8.03, 35.26], [-0.84, 2.17, 35.25], [-0.4, 8.8, 34.65], [-12.17, 9.38, 33.15], [1.83, 9.92, 32.74], [0.5, 7.08, 32.41], [-0.08, 2.56, 30.83], [2.87, 8.31, 30.48], [-0.22, 8.89, 30.07], [-11.99, 9.45, 28.56], [1.29, 7.48, 27.93], [-1.91, 1.58, 28.02], [-8.73, 13.22, 44.86], [-7.71, 15.87, 45.25], [1.31, 5.4, 44.61], [-6.17, 14.51, 43.06], [-9.26, 15.1, 42.63], [-10.6, 12.27, 42.31], [-11.18, 7.76, 40.72], [-8.23, 13.48, 40.39], [1.49, 5.45, 39.98], [-6.0, 14.59, 38.48], [-9.84, 12.67, 37.88], [-8.75, 15.36, 37.87], [-8.77, 13.17, 35.26], [-7.68, 15.86, 35.25], [1.31, 5.38, 34.65], [-6.18, 14.52, 33.15], [-9.29, 15.05, 32.74], [-10.62, 12.22, 32.41], [-11.2, 7.71, 30.82], [-8.21, 13.45, 30.51], [1.5, 5.46, 30.08], [-5.99, 14.59, 28.57], [-9.76, 12.66, 27.98], [-8.76, 15.34, 28.21], [-7.02, 9.79, 44.86], [-6.0, 12.45, 45.25], [-9.81, 10.53, 44.61], [-4.46, 11.09, 43.06], [-7.55, 11.68, 42.63], [-8.89, 8.85, 42.31], [-5.19, 12.89, 40.72], [-6.52, 10.06, 40.39], [-9.64, 10.58, 39.98], [-4.29, 11.17, 38.48], [-8.13, 9.25, 37.88], [-7.04, 11.94, 37.87], [-7.06, 9.74, 35.26], [-5.97, 12.43, 35.25], [-9.81, 10.51, 34.65], [-4.47, 11.09, 33.15], [-7.58, 11.63, 32.74], [-8.91, 8.79, 32.41], [-5.19, 12.83, 30.81], [-6.52, 10.04, 30.49], [-9.63, 10.62, 30.1], [-4.26, 11.14, 28.52], [-8.13, 9.28, 27.99], [-7.02, 11.91, 28.09], [-5.31, 6.37, 44.86], [-4.29, 9.03, 45.25], [-8.1, 7.11, 44.61], [-2.75, 7.67, 43.06], [-5.84, 8.25, 42.63], [-7.18, 5.43, 42.31], [-3.48, 9.47, 40.72], [-4.81, 6.64, 40.39], [-7.92, 7.16, 39.98], [-2.58, 7.75, 38.48], [-6.42, 5.82, 37.88], [-5.33, 8.51, 37.87], [-5.35, 6.32, 35.26], [-4.26, 9.01, 35.25], [-8.1, 7.09, 34.65], [-2.76, 7.67, 33.15], [-5.87, 8.21, 32.74], [-7.2, 5.37, 32.41], [-3.5, 9.41, 30.81], [-4.8, 6.61, 30.51], [-7.91, 7.2, 30.09], [-2.6, 7.73, 28.55], [-6.36, 5.82, 28.01], [-5.37, 8.5, 28.11]], "relaxed_positions_A": [[-8.56, 10.7, 6.59], [-7.49, 9.63, 8.76], [-5.34, 11.77, 8.76], [-6.42, 8.56, 10.92], [-8.56, 10.69, 13.63], [-5.35, 9.62, 15.77], [-7.49, 11.76, 15.77], [-6.42, 8.56, 17.92], [-8.42, 10.49, 20.8], [-7.36, 9.44, 22.95], [-5.35, 11.61, 22.88], [-6.19, 8.34, 25.1], [-8.56, 14.98, 6.59], [-7.49, 13.9, 8.76], [-9.62, 7.49, 8.76], [-6.42, 12.83, 10.92], [-8.56, 14.97, 13.63], [-5.35, 13.9, 15.77], [-7.49, 16.04, 15.77], [-6.42, 12.83, 17.92], [-8.59, 14.81, 21.01], [-7.49, 13.56, 23.01], [-9.66, 7.27, 22.84], [-6.3, 12.6, 25.22], [-4.28, 6.42, 6.59], [-3.21, 5.35, 8.76], [-1.07, 7.49, 8.76], [-2.14, 4.28, 10.92], [-4.28, 6.42, 13.63], [-1.07, 5.35, 15.77], [-3.21, 7.49, 15.77], [-2.14, 4.28, 17.92], [-4.49, 6.41, 20.56], [-3.38, 5.31, 22.8], [0.34, 8.22, 23.85], [-2.58, 5.32, 25.4], [-4.28, 10.7, 6.59], [-3.21, 9.63, 8.76], [-1.07, 11.77, 8.76], [-2.14, 8.56, 10.92], [-4.28, 10.69, 13.63], [-1.07, 9.62, 15.77], [-3.21, 11.76, 15.77], [-2.14, 8.56, 17.92], [-4.27, 10.67, 20.65], [-3.12, 9.64, 22.76], [-0.99, 11.69, 22.71], [-1.97, 8.92, 24.97], [-8.56, 6.42, 6.59], [-7.49, 5.35, 8.76], [-5.34, 7.49, 8.76], [-6.42, 4.28, 10.92], [-8.56, 6.42, 13.63], [-5.35, 5.35, 15.77], [-7.49, 7.49, 15.77], [-6.42, 4.28, 17.92], [-8.68, 6.39, 20.55], [-7.56, 5.3, 22.65], [-5.17, 7.49, 22.82], [-2.21, 12.81, 24.77], [0.0, 2.14, 6.59], [-11.77, 9.63, 8.76], [-9.62, 11.77, 8.76], [-10.69, 8.56, 10.92], [0.0, 2.14, 13.63], [-9.62, 9.62, 15.77], [1.07, 3.21, 15.77], [-10.69, 8.56, 17.92], [0.23, 1.9, 20.73], [-11.71, 9.32, 22.89], [-9.65, 11.54, 22.86], [-10.67, 8.21, 25.08], [0.0, 6.42, 6.59], [1.07, 5.35, 8.76], [3.21, 7.49, 8.76], [2.14, 4.28, 10.92], [0.0, 6.42, 13.63], [-9.62, 13.9, 15.77], [1.07, 7.49, 15.77], [2.14, 4.28, 17.92], [-0.56, 6.44, 20.54], [0.61, 5.66, 22.73], [2.55, 7.68, 22.56], [1.83, 4.34, 24.63], [0.0, 10.7, 6.59], [1.07, 9.63, 8.76], [-1.07, 3.21, 8.76], [2.14, 8.56, 10.92], [0.0, 10.69, 13.63], [-1.07, 1.07, 15.77], [-3.21, 3.21, 15.77], [2.14, 8.56, 17.92], [0.14, 10.66, 20.6], [1.68, 10.32, 22.84], [-1.31, 3.9, 21.81], [-1.22, 1.8, 25.3], [-3.59, 2.97, 44.89], [-2.57, 5.63, 45.28], [-2.1, 12.27, 44.65], [-1.03, 4.27, 43.1], [-4.12, 4.85, 42.66], [-1.18, 10.59, 42.34], [-1.76, 6.07, 40.76], [-3.09, 3.24, 40.43], [-1.93, 12.32, 40.02], [-0.86, 4.35, 38.51], [-0.42, 10.98, 37.92], [-3.61, 5.12, 37.91], [-3.63, 2.92, 35.29], [-2.54, 5.61, 35.28], [-2.1, 12.24, 34.68], [-1.04, 4.27, 33.18], [-4.15, 4.81, 32.78], [-1.2, 10.53, 32.44], [-1.79, 6.01, 30.82], [-3.08, 3.2, 30.5], [-1.88, 12.33, 30.12], [-0.86, 4.3, 28.6], [-0.35, 10.98, 27.95], [-3.6, 5.12, 28.02], [2.4, 8.11, 44.89], [-0.86, 2.21, 45.28], [-0.39, 8.85, 44.65], [-12.15, 9.4, 43.1], [1.87, 9.99, 42.66], [0.53, 7.17, 42.34], [-0.05, 2.65, 40.76], [2.9, 8.37, 40.43], [-0.22, 8.9, 40.02], [-11.99, 9.48, 38.51], [1.29, 7.56, 37.92], [-1.9, 1.69, 37.91], [2.36, 8.06, 35.29], [-0.83, 2.19, 35.28], [-0.39, 8.82, 34.68], [-12.17, 9.41, 33.18], [1.84, 9.94, 32.78], [0.51, 7.11, 32.44], [-0.08, 2.58, 30.84], [2.9, 8.33, 30.49], [-0.19, 8.92, 30.1], [-11.94, 9.5, 28.6], [1.26, 7.51, 27.91], [-1.85, 1.58, 28.02], [-8.72, 13.24, 44.89], [-7.7, 15.89, 45.28], [1.32, 5.42, 44.65], [-6.16, 14.54, 43.1], [-9.26, 15.12, 42.66], [-10.59, 12.3, 42.34], [-11.17, 7.78, 40.76], [-8.22, 13.51, 40.43], [1.49, 5.48, 40.02], [-6.0, 14.62, 38.51], [-9.83, 12.69, 37.92], [-8.74, 15.38, 37.91], [-8.77, 13.19, 35.29], [-7.68, 15.88, 35.28], [1.32, 5.4, 34.68], [-6.18, 14.54, 33.18], [-9.28, 15.08, 32.78], [-10.62, 12.24, 32.44], [-11.2, 7.73, 30.84], [-8.19, 13.49, 30.51], [1.53, 5.5, 30.11], [-5.98, 14.62, 28.59], [-9.76, 12.68, 28.0], [-8.76, 15.4, 28.21], [-7.01, 9.82, 44.89], [-5.99, 12.47, 45.28], [-9.8, 10.56, 44.65], [-4.45, 11.11, 43.1], [-7.54, 11.7, 42.66], [-8.88, 8.88, 42.34], [-5.18, 12.92, 40.76], [-6.51, 10.08, 40.43], [-9.63, 10.61, 40.02], [-4.29, 11.19, 38.51], [-8.12, 9.27, 37.92], [-7.03, 11.96, 37.91], [-7.05, 9.77, 35.29], [-5.97, 12.46, 35.28], [-9.8, 10.53, 34.68], [-4.47, 11.12, 33.18], [-7.57, 11.65, 32.78], [-8.9, 8.82, 32.44], [-5.2, 12.85, 30.82], [-6.48, 10.06, 30.49], [-9.59, 10.65, 30.15], [-4.23, 11.18, 28.54], [-8.15, 9.28, 28.02], [-6.99, 11.91, 28.11], [-5.3, 6.4, 44.89], [-4.28, 9.05, 45.28], [-8.09, 7.13, 44.65], [-2.74, 7.69, 43.1], [-5.83, 8.28, 42.66], [-7.17, 5.45, 42.34], [-3.47, 9.49, 40.76], [-4.8, 6.66, 40.43], [-7.92, 7.19, 40.02], [-2.57, 7.77, 38.51], [-6.41, 5.85, 37.92], [-5.32, 8.54, 37.91], [-5.34, 6.34, 35.29], [-4.25, 9.04, 35.28], [-8.09, 7.11, 34.68], [-2.75, 7.69, 33.18], [-5.86, 8.23, 32.78], [-7.19, 5.39, 32.44], [-3.49, 9.44, 30.83], [-4.79, 6.65, 30.51], [-7.88, 7.22, 30.13], [-2.58, 7.77, 28.59], [-6.38, 5.83, 28.03], [-5.36, 8.55, 28.13]], "largest_force_eV_per_A": 0.05}, "notes_on_the_results": {"warnings": ["The joined cell has rearranged, moving an atom of I in AuI by 2.1 Å, and another search could end elsewhere.", "The crystals have begun to react or mix, and the values include that. These atoms have lost at least half of their shortest bonds to their own crystal, and are bonded to the other: 2 I of AuI (from Au to Hf)."]}, "run_times": ["structure search with the learned potential PET-MAD and D3 (216 atoms): 399 s on 16 vCPUs (AMD EPYC).", "r²SCAN+rVV10 potentials and edges of a bulk crystal in our DFT code (8 atoms): 5 s on 16 vCPUs (AMD EPYC).", "HSE06 band edges of a bulk crystal in our DFT code (8 atoms): 18 s on 16 vCPUs (AMD EPYC).", "r²SCAN+rVV10 relaxation of a slab in our DFT code (216 atoms): 1,445 s on 60 vCPUs (AMD EPYC).", "r²SCAN+rVV10 single point of a slab in our DFT code (216 atoms): 704 s on 60 vCPUs (AMD EPYC).", "r²SCAN+rVV10 relaxation of a slab in our DFT code, 2 runs (96 to 120 atoms): 225 to 398 s each on 16 vCPUs (AMD EPYC).", "r²SCAN+rVV10 single point of a slab in our DFT code, 2 runs (96 to 120 atoms): 102 to 432 s each on 16 vCPUs (AMD EPYC).", "r²SCAN+rVV10 relaxation of a slab in our DFT code, with no result as it stopped with an error, 2 runs: 948 to 1,055 s each on 16 vCPUs (Intel Xeon)."]}